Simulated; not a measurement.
{"series": "Bi clusters on bare rutile TiO₂(110)", "what_changes": "the number of atoms", "about": "These values are gathered from the members' own records, and the series may have further members that aren't given here. A pair of members is compared in the methods that have both. The methods disagree on it if two put it in opposite orders, each by more than any stated margin, and it's otherwise too close to tell if one is within that margin. Signs are counted likewise. A percentage is null where the mean size is within the margin. Agreement between methods doesn't show that they're right.", "quantities": [{"quantity": "heaped less flat, for the whole cluster (positive if flat is lower), in eV", "methods_and_checks": ["Slab DFT in our DFT code, on the lowest flat and heaped clusters that a search with learned potentials and DFT found. Each semilocal method relaxed those, and any hybrid's or VASP's values are single points. A positive binding is a gain. One that breaks or much stretches a bond of the slab counts as reacted, and is used only where no other was found, or where most clusters react. A cluster is heaped if an atom sits on top of others, or stands over 1.2 Å above one and clearly further from the slab, so an upright one counts. Any other is called flat, and can be tilted, puckered or even three-dimensional. Either may be a saddle. This method missed our own marks against measurements. In r²SCAN+rVV10, dimers' binding on metals had a median error of 47% (0.09 eV; always guessing the measured median gives 34%), too strong in 6 of 14, with the right sign in 10 of 11 changes over 0.1 eV. Lone atoms' binding, nearly all on metals, had a median error of 26% (0.53 eV; always guessing the measured median gives 15%), too strong in 21 of 26, with the right sign in 48 of 62 changes over 0.1 eV. Whether the flat cluster of six is the lower gave the observed wetting in 50 of 59 pairs, and wrongly said 'wets' in 9 and 'does not wet' in 0, while guessing that metals alone are wetted gets 50. No nitride, silica or passivated face was among these. The search can miss a form's lowest cluster, and the slab, its mesh or a sheet's cell can be too small. A search of twice the effort from another seed, on 25 random pairs whose surface mostly stays intact, ended over 0.1 eV lower for 8 of 129 structures and as much higher for 1 (by at most 1.2 eV, or 11% of that one's binding against free atoms). It found 6 forms that the first hadn't, and missed 3. With a denser mesh (and a metal one layer thicker) or a wider sheet, the binding per atom of 12 clusters of four against free atoms moved by at most 0.09 eV (2%). Heaped less flat moved by at most 0.11 eV (10% of its mean size), but for one case whose new search missed the lowest heap, by 2.0 eV."], "members": [{"member": "2 atoms", "r²SCAN+rVV10": 0.6, "PBEsol": 0.49, "rev-vdW-DF2": 0.5, "HSE06+D3(BJ)": 0.75}, {"member": "3 atoms", "r²SCAN+rVV10": 1.18, "PBEsol": 1.09, "rev-vdW-DF2": 1.08}, {"member": "4 atoms", "r²SCAN+rVV10": -0.69, "PBEsol": -0.96, "rev-vdW-DF2": -0.77, "HSE06+D3(BJ)": -0.47}, {"member": "5 atoms", "r²SCAN+rVV10": -1.01, "PBEsol": -1.28, "rev-vdW-DF2": -1.07}, {"member": "6 atoms", "note": "Its flat form's atoms differ in height by 1.0 Å, so that form isn't a level layer. Its own record lists doubts.", "r²SCAN+rVV10": -1.19, "PBEsol": -1.54, "rev-vdW-DF2": -1.35, "HSE06+D3(BJ)": -0.77}], "agreement": {"margin": 0.05, "all methods": {"on_each_member's_sign": {"agree": 5, "disagree": 0}, "on_each_pair's_order": {"agree": 10, "disagree": 0}}, "PBEsol against r²SCAN+rVV10": {"on_each_member's_sign": {"agree": 5, "disagree": 0}, "on_each_pair's_order": {"agree": 10, "disagree": 0}, "mean_difference": -0.218, "mean_absolute_difference_as_percent_of_the_mean_size": 23.3, "mean_absolute_difference_in_changes_between_members_as_percent_of_their_mean_size": 10.7}, "rev-vdW-DF2 against r²SCAN+rVV10": {"on_each_member's_sign": {"agree": 5, "disagree": 0}, "on_each_pair's_order": {"agree": 10, "disagree": 0}, "mean_difference": -0.1, "mean_absolute_difference_as_percent_of_the_mean_size": 10.7, "mean_absolute_difference_in_changes_between_members_as_percent_of_their_mean_size": 3.5}, "HSE06+D3(BJ) against r²SCAN+rVV10": {"on_each_member's_sign": {"agree": 3, "disagree": 0}, "on_each_pair's_order": {"agree": 3, "disagree": 0}, "mean_difference": 0.263, "mean_absolute_difference_as_percent_of_the_mean_size": 31.9, "mean_absolute_difference_in_changes_between_members_as_percent_of_their_mean_size": 15.1}}}, {"quantity": "binding of the last atom, against a lone adatom, in eV", "methods_and_checks": ["Slab DFT in our DFT code, on the lowest flat and heaped clusters that a search with learned potentials and DFT found. Each semilocal method relaxed those, and any hybrid's or VASP's values are single points. A positive binding is a gain. One that breaks or much stretches a bond of the slab counts as reacted, and is used only where no other was found, or where most clusters react. A cluster is heaped if an atom sits on top of others, or stands over 1.2 Å above one and clearly further from the slab, so an upright one counts. Any other is called flat, and can be tilted, puckered or even three-dimensional. Either may be a saddle. This method missed our own marks against measurements. In r²SCAN+rVV10, dimers' binding on metals had a median error of 47% (0.09 eV; always guessing the measured median gives 34%), too strong in 6 of 14, with the right sign in 10 of 11 changes over 0.1 eV. Lone atoms' binding, nearly all on metals, had a median error of 26% (0.53 eV; always guessing the measured median gives 15%), too strong in 21 of 26, with the right sign in 48 of 62 changes over 0.1 eV. Whether the flat cluster of six is the lower gave the observed wetting in 50 of 59 pairs, and wrongly said 'wets' in 9 and 'does not wet' in 0, while guessing that metals alone are wetted gets 50. No nitride, silica or passivated face was among these. The search can miss a form's lowest cluster, and the slab, its mesh or a sheet's cell can be too small. A search of twice the effort from another seed, on 25 random pairs whose surface mostly stays intact, ended over 0.1 eV lower for 8 of 129 structures and as much higher for 1 (by at most 1.2 eV, or 11% of that one's binding against free atoms). It found 6 forms that the first hadn't, and missed 3. With a denser mesh (and a metal one layer thicker) or a wider sheet, the binding per atom of 12 clusters of four against free atoms moved by at most 0.09 eV (2%). Heaped less flat moved by at most 0.11 eV (10% of its mean size), but for one case whose new search missed the lowest heap, by 2.0 eV."], "members": [{"member": "2 atoms", "r²SCAN+rVV10": 1.46, "PBEsol": 1.74, "rev-vdW-DF2": 1.66, "HSE06+D3(BJ)": 1.5}, {"member": "3 atoms", "r²SCAN+rVV10": 2.01, "PBEsol": 2.33, "rev-vdW-DF2": 2.11}, {"member": "4 atoms", "r²SCAN+rVV10": 1.62, "PBEsol": 1.89, "rev-vdW-DF2": 1.62}, {"member": "5 atoms", "r²SCAN+rVV10": 1.5, "PBEsol": 1.81, "rev-vdW-DF2": 1.7}, {"member": "6 atoms", "note": "Its flat form's atoms differ in height by 1.0 Å, so that form isn't a level layer. Its own record lists doubts.", "r²SCAN+rVV10": 1.1, "PBEsol": 1.35, "rev-vdW-DF2": 1.22}], "agreement": {"margin": 0.05, "all methods": {"on_each_member's_sign": {"agree": 5, "disagree": 0}, "on_each_pair's_order": {"agree": 7, "disagree": 1, "too_close_to_tell": 2}}, "PBEsol against r²SCAN+rVV10": {"on_each_member's_sign": {"agree": 5, "disagree": 0}, "on_each_pair's_order": {"agree": 9, "disagree": 0, "too_close_to_tell": 1}, "mean_difference": 0.286, "mean_absolute_difference_as_percent_of_the_mean_size": 18.6, "mean_absolute_difference_in_changes_between_members_as_percent_of_their_mean_size": 9.1}, "rev-vdW-DF2 against r²SCAN+rVV10": {"on_each_member's_sign": {"agree": 5, "disagree": 0}, "on_each_pair's_order": {"agree": 7, "disagree": 1, "too_close_to_tell": 2}, "mean_difference": 0.124, "mean_absolute_difference_as_percent_of_the_mean_size": 8.1, "mean_absolute_difference_in_changes_between_members_as_percent_of_their_mean_size": 25.3}}}]}